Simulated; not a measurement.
{"property": "how strain changes a point defect's energies", "host": "α-Al2O3", "formula": "Al2O3", "defect": "C on a site of Al paired with Ca on a site of Al", "symbol": "C_Al–Ca_Al", "method": "Plane-wave PAW DFT, in a supercell of 190 sites with one k-point away from Γ, Gaussian smearing of 0.01 eV and no symmetry, at 0 K and without vibrations, dispersion or spin–orbit coupling. Each charge starts from its own lowest site, structure and spin, which a search of many sites, rebonded shapes and random moves had found in r²SCAN and HSE06, without strain and with an older build. HSE06 relaxed the atoms to 0.005 eV/Å without strain, and to 0.01 at each strain of the series. DD-r²SCAN and r²SCAN each moved the atoms again, without strain. Each method has its own lattice and elastic constants, and its cutoff's middle is 510 eV in HSE06, 570 eV in DD-r²SCAN and 570 eV in r²SCAN. DD-r²SCAN is a dielectric-dependent global hybrid on r²SCAN, whose 32.2% of exact exchange is the inverse of r²SCAN's optical permittivity. G₀W₀ gives only the slope of the host's gap, on r²SCAN's orbitals and lattice and among 4×4×4 k-points. Each relaxed cell was searched for lower electronic states, with an open shell's net spin held. A strained one starts from the unstrained structure and magnetic order, so another form may come lower under strain. Dipoles come from the stress less the perfect supercell's, averaged over the defect's own symmetry. Charged formation energies have Kumagai and Oba's correction, with r²SCAN's static permittivity and its slope in the strain. Their dipoles take the band edge's own slope, in place of the program's estimated offset.", "known_error": "Against measurements, and as a share of their mean size, HSE06 missed the volumes of 12 dopants in Si, Ge, GaAs and diamond by 20% on average, the pressure shifts of 16 levels in Si, Ge, GaAs and InP by 19%, and the traceless dipoles of 6 defects in Si and diamond by 26%, with every clear sign right. Most of those levels' shifts are largely the band's own. No other host was checked, and so no oxide or nitride.", "definitions": "Strain and stress are positive in tension. The conventional cell's a lies along x and its b in the plane of x and y, and tensors are listed as xx, yy, zz, yz, xz and xy. The elastic dipole is minus the formation energy's slope in the strain, with the atoms' chemical potentials fixed. The relaxation volume is that energy's slope in the pressure, where 1 Å³ is 6.24 meV/GPa. It's the crystal's change of volume at a fixed number of sites. An atom's listed neighbours are only its nearest, and may leave out bonds that are over about a tenth longer. A charged defect's values depend on where its electrons go, and have the Fermi level tied to the valence band's top unless they name the conduction band. Where a strain splits either edge, dipoles and slopes take its mean, while the series takes the highest valence state and the lowest conduction one. Under biaxial strain the crystal is a film on the named plane with a free face, and under uniaxial stress a bar along the named direction with free sides, both by linear elasticity. Slopes are for the printed orientation under each equivalent plane or direction. The series takes at each sign the one that lowers the energy most, as if the defect could turn. Each charge is oriented and turned by itself, so the difference of two charges' printed slopes needn't be a level's. The values hold only for the printed form and its copies under the host's symmetry. Any form on an unlike site or along an unlike bond wasn't strained, though it can lie close in energy and have slopes of the other sign.", "notes": ["By the search it can also take the charge -6, -4, -3, +1, +2 and +3, at which it wasn't strained.", "All the methods share a supercell and k-point that needn't have the host's symmetry. Where an unpaired electron has nearly equal orbitals to choose from, that can pick one or turn the dipole."], "host_crystal": {"space_group": "R-3c", "a_b_c_Å": {"HSE06": [4.753, 4.753, 12.98], "DD-r²SCAN": [4.719, 4.719, 12.89], "r²SCAN": [4.759, 4.759, 12.996]}, "volume_per_atom_Å3": {"HSE06": 8.46, "DD-r²SCAN": 8.29, "r²SCAN": 8.5}, "bulk_modulus_GPa": {"HSE06": 258, "DD-r²SCAN": 277, "r²SCAN": 255}, "elastic_constants_in_HSE06_GPa": {"C11": 500, "C12": 166, "C13": 121, "C14": 21, "C24": -21, "C33": 503, "C44": 150, "C56": 21, "C66": 167}, "band_gap_eV": {"HSE06": 8.17, "DD-r²SCAN": 10.51, "r²SCAN": 7.15}, "gap_under_pressure_meV_per_GPa": {"HSE06": 51.3, "DD-r²SCAN": 50.2, "r²SCAN": 49.6, "G₀W₀": 56.8}, "dipole_to_add_per_unit_charge_for_the_conduction_band_in_HSE06_eV": [17.6, 17.6, 5.3, 0.0, 0.0, 0.0]}, "states": [{"charge": 0, "net_spin_μB": 0, "structure_in_HSE06": {"point_group_within_0.1_Å": "1", "in_words": "One Ca has 6 O at 2.05 to 2.31 Å and 4 Al at 2.88 to 2.93 Å, and lies 0.30 Å from a site of Al, which in the perfect crystal has 6 neighbours at a mean 1.91 Å. One C has 3 O at 1.24 to 1.32 Å, and lies 0.83 Å from a site of Al, which in the perfect crystal has 6 neighbours at a mean 1.91 Å. The host's other largest moves are O by 0.61 Å, O by 0.45 Å and O by 0.32 Å.", "nearest_atoms_Å": ["Ca 0.03 -1.46 0.29", "C -0.03 1.46 -0.29", "O 0.68 0.45 -0.38", "O -1.31 1.38 -0.21", "O 0.59 2.62 -0.20", "O 0.82 -3.26 -0.30", "O -1.95 -1.29 -0.33", "O 1.50 -1.41 2.01", "O -0.77 -2.82 1.98", "O -0.84 -0.15 1.98", "Al -0.05 -1.48 3.17", "Al -0.04 -4.25 1.08", "Al -2.46 -0.19 1.14", "Al 2.46 -0.09 1.21"]}, "Bader_charges_and_volumes_in_HSE06": "Ca +1.55 e and 9.6 Å³; C +2.42 e and 2.4 Å³; the perfect host's Al +2.59 e and 3.1 Å³; the perfect host's O -1.72 e and 12.0 Å³", "elastic_dipole_eV": {"HSE06": [18.6, 23.8, 22.1, 1.5, 3.0, -1.6], "DD-r²SCAN": [19.3, 25.3, 22.5, 1.5, 3.2, -1.7], "r²SCAN": [18.1, 23.7, 21.3, 1.5, 3.0, -1.7]}, "relaxation_volume_Å3": {"HSE06": 13.4, "DD-r²SCAN": 12.9, "r²SCAN": 13.2}, "slopes_of_the_formation_energy": {"meV_per_%_of_biaxial_strain": {"(0 0 1)": {"HSE06": -317, "DD-r²SCAN": -337, "r²SCAN": -317}}, "meV_per_%_of_strain_under_uniaxial_stress": {"[1 0 0]": {"HSE06": -74, "DD-r²SCAN": -77, "r²SCAN": -74}, "[0 1 0]": {"HSE06": -152, "DD-r²SCAN": -163, "r²SCAN": -155}, "[1 1 0]": {"HSE06": -107, "DD-r²SCAN": -116, "r²SCAN": -107}}}}, {"charge": -1, "net_spin_μB": 1, "structure_in_HSE06": {"point_group_within_0.04_Å": "1", "in_words": "One C has 3 O at 1.34 to 1.43 Å, and lies 0.83 Å from a site of Al, which in the perfect crystal has 6 neighbours at a mean 1.91 Å. One Ca has 3 O at 2.06 to 2.11 Å, 3 O at 2.26 to 2.37 Å and 4 Al at 2.86 to 2.98 Å, and lies 0.37 Å from a site of Al, which in the perfect crystal has 6 neighbours at a mean 1.91 Å. The host's other largest moves are O by 0.50 Å and O by 0.33 Å. The largest moments, in μB, are 0.57 on C and 0.10 on O.", "nearest_atoms_Å": ["C 0.40 -1.39 0.65", "Ca -0.40 1.39 -0.65", "O 0.72 -0.28 -0.02", "O 0.54 -2.58 0.02", "O 1.11 -1.29 1.88", "O -2.38 1.42 -0.11", "O 0.44 3.24 -0.10", "O -1.21 0.21 -2.40", "O 1.15 1.45 -2.38", "O -1.14 2.85 -2.38", "Al -2.84 0.14 -1.46", "Al -0.41 1.51 -3.54", "Al 2.07 0.12 -1.56", "Al -0.40 4.25 -1.48"]}, "Bader_charges_and_volumes_in_HSE06": "C +1.74 e and 4.2 Å³; Ca +1.55 e and 9.8 Å³", "elastic_dipole_eV": {"HSE06": [37.5, 23.7, 11.2, 2.2, -3.0, -0.4], "DD-r²SCAN": [39.2, 25.0, 11.2, 2.3, -3.2, -0.6], "r²SCAN": [36.7, 23.4, 10.2, 2.2, -3.1, -0.5]}, "relaxation_volume_Å3": {"HSE06": 14.7, "DD-r²SCAN": 14.3, "r²SCAN": 14.4}, "relaxation_volume_with_the_Fermi_level_at_the_conduction_band_Å3": {"HSE06": 6.5, "DD-r²SCAN": 6.2, "r²SCAN": 6.5}, "slopes_of_the_formation_energy": {"meV_per_%_of_biaxial_strain": {"(0 0 1)": {"HSE06": -558, "DD-r²SCAN": -588, "r²SCAN": -553}}, "meV_per_%_of_strain_under_uniaxial_stress": {"[1 0 0]": {"HSE06": -281, "DD-r²SCAN": -295, "r²SCAN": -277}, "[0 1 0], [1 1 0]": {"HSE06": -153, "DD-r²SCAN": -164, "r²SCAN": -154}}}}, {"charge": -2, "net_spin_μB": 0, "structure_in_HSE06": {"point_group_within_0.1_Å": "1", "in_words": "One C lies between the sites, with 2 O at 1.30 to 1.37 Å. One Ca has 3 O at 2.06 to 2.13 Å, 3 O at 2.29 to 2.35 Å and 4 Al at 2.89 to 2.96 Å, and lies 0.34 Å from a site of Al, which in the perfect crystal has 6 neighbours at a mean 1.91 Å. A site of Al, which in the perfect crystal has 6 neighbours at a mean 1.91 Å, is empty, with 1 O at 1.59 Å, 1 O at 1.82 Å and 4 O at 2.01 to 2.16 Å from its middle. The host's other largest moves are O by 0.52 Å and O by 0.34 Å.", "nearest_atoms_Å": ["C 0.26 -0.96 -0.49", "Ca -0.13 1.81 -0.43", "O 0.90 0.02 0.09", "O 0.65 -2.19 -0.03", "O -1.93 -0.71 0.04", "O -2.11 1.78 0.13", "O 0.72 3.62 0.12", "O -0.90 0.50 2.31", "O -0.90 -2.18 2.35", "O 1.45 -0.87 2.40", "O -1.01 0.65 -2.20", "O 1.41 1.83 -2.15", "O -0.86 3.23 -2.16", "Al 2.38 0.53 -1.33", "Al -2.59 0.51 -1.23", "Al -0.15 1.88 -3.33", "Al -0.12 4.63 -1.25"]}, "Bader_charges_and_volumes_in_HSE06": "C +1.10 e and 5.8 Å³; Ca +1.55 e and 9.7 Å³", "elastic_dipole_eV": {"HSE06": [46.1, 29.3, 9.3, 1.8, -1.7, -2.3], "DD-r²SCAN": [48.7, 30.7, 9.5, 2.1, -1.7, -2.7], "r²SCAN": [44.9, 28.7, 8.0, 2.0, -1.6, -2.3]}, "relaxation_volume_Å3": {"HSE06": 17.1, "DD-r²SCAN": 16.8, "r²SCAN": 16.7}, "relaxation_volume_with_the_Fermi_level_at_the_conduction_band_Å3": {"HSE06": 0.7, "DD-r²SCAN": 0.7, "r²SCAN": 0.8}, "slopes_of_the_formation_energy": {"meV_per_%_of_biaxial_strain": {"(0 0 1)": {"HSE06": -708, "DD-r²SCAN": -748, "r²SCAN": -698}}, "meV_per_%_of_strain_under_uniaxial_stress": {"[1 0 0]": {"HSE06": -354, "DD-r²SCAN": -376, "r²SCAN": -347}, "[0 1 0]": {"HSE06": -218, "DD-r²SCAN": -235, "r²SCAN": -219}, "[1 1 0]": {"HSE06": -173, "DD-r²SCAN": -180, "r²SCAN": -173}}}}], "levels": [{"transition": "(0/-1)", "above_the_valence_band_eV": {"HSE06": 5.26, "DD-r²SCAN": 6.19, "r²SCAN": 4.36}, "growth_of_its_distance_from_the_valence_band_meV_per_GPa": {"HSE06": 8, "DD-r²SCAN": 8, "r²SCAN": 8}, "growth_of_its_distance_from_the_conduction_band_meV_per_GPa": {"HSE06": 43, "DD-r²SCAN": 42, "r²SCAN": 42}}, {"transition": "(-1/-2)", "above_the_valence_band_eV": {"HSE06": 5.39, "DD-r²SCAN": 6.69, "r²SCAN": 4.49}, "growth_of_its_distance_from_the_valence_band_meV_per_GPa": {"HSE06": 15, "DD-r²SCAN": 15, "r²SCAN": 14}, "growth_of_its_distance_from_the_conduction_band_meV_per_GPa": {"HSE06": 36, "DD-r²SCAN": 35, "r²SCAN": 36}}], "agreement_of_the_methods": "Each of the defect's volumes and slopes has 3 methods. Of the 20 that aren't close to zero, they agree on every sign, and their range is a median 6% of the largest size. They agree on the order of the charges' volumes.", "series_in_HSE06": {"hydrostatic_pressure": {"volume_change_%": [-1.5, 0.0, 1.5], "pressure_GPa": [3.99, 0.0, -3.74], "band_gap_eV": [8.369, 8.17, 7.973], "charge_0": {"change_in_formation_energy_meV": [319, 0, -326], "mean_distance_from_Ca_to_its_4_nearest_O_Å": [2.119, 2.13, 2.142], "mean_distance_from_C_to_its_3_nearest_O_Å": [1.279, 1.281, 1.282]}, "charge_-1": {"change_in_formation_energy_meV": [350, 0, -357], "mean_distance_from_C_to_its_3_nearest_O_Å": [1.369, 1.371, 1.372], "mean_distance_from_Ca_to_its_4_nearest_O_Å": [2.122, 2.133, 2.144]}, "charge_-2": {"change_in_formation_energy_meV": [406, 0, -416], "mean_distance_from_C_to_its_2_nearest_O_Å": [1.338, 1.336, 1.335], "mean_distance_from_Ca_to_its_4_nearest_O_Å": [2.13, 2.141, 2.152]}, "(0/-1)_above_the_valence_band_eV": [5.292, 5.261, 5.23], "(-1/-2)_above_the_valence_band_eV": [5.448, 5.392, 5.333]}, "biaxial_strain_on_(0 0 1)": {"strain_%": [-2.0, -1.0, 0.0, 1.0, 2.0], "stress_GPa": [-13.01, -6.29, 0.0, 5.88, 11.37], "volume_change_per_unit_strain": 1.52, "band_gap_eV": [8.594, 8.408, 8.17, 7.843, 7.519], "rise_of_the_valence_top_beyond_its_mean_slope_meV": [222, 88, 0, -2, -6], "charge_0": {"change_in_formation_energy_meV": [598, 308, 0, -326, -669], "mean_distance_from_Ca_to_its_4_nearest_O_Å": [2.101, 2.115, 2.13, 2.146, 2.162], "mean_distance_from_C_to_its_3_nearest_O_Å": [1.276, 1.278, 1.281, 1.283, 1.285]}, "charge_-1": {"change_in_formation_energy_meV": [848, 458, 0, -565, -1145], "mean_distance_from_C_to_its_3_nearest_O_Å": [1.368, 1.37, 1.371, 1.371, 1.372], "mean_distance_from_Ca_to_its_4_nearest_O_Å": [2.102, 2.117, 2.133, 2.149, 2.165]}, "charge_-2": {"change_in_formation_energy_meV": [894, 514, 0, -716, -1452], "mean_distance_from_C_to_its_2_nearest_O_Å": [1.351, 1.341, 1.336, 1.333, 1.33], "mean_distance_from_Ca_to_its_4_nearest_O_Å": [2.111, 2.126, 2.141, 2.156, 2.172]}, "(0/-1)_above_the_valence_band_eV": [5.512, 5.411, 5.261, 5.022, 4.784], "(-1/-2)_above_the_valence_band_eV": [5.437, 5.447, 5.392, 5.241, 5.086], "notes": ["At -2%, the two levels of the charge -1 are in reverse order, so it isn't stable at any Fermi level there."]}, "uniaxial_stress_along_[1 0 0]_unless_another_is_named": {"strain_%": [-1.0, 0.0, 1.0], "stress_GPa": [-4.3, 0.0, 4.23], "volume_change_per_unit_strain": 0.53, "band_gap_eV": [8.242, 8.17, 8.053], "rise_of_the_valence_top_beyond_its_mean_slope_meV": [40, 0, 0], "charge_0": {"direction": ["[1 0 0]", null, "[0 1 0]"], "change_in_formation_energy_meV": [69, 0, -157], "mean_distance_from_Ca_to_its_4_nearest_O_Å": [2.124, 2.13, 2.137], "mean_distance_from_C_to_its_3_nearest_O_Å": [1.28, 1.281, 1.281]}, "charge_-1": {"direction": ["[0 1 0]", null, "[1 0 0]"], "change_in_formation_energy_meV": [109, 0, -289], "mean_distance_from_C_to_its_3_nearest_O_Å": [1.37, 1.371, 1.37], "mean_distance_from_Ca_to_its_4_nearest_O_Å": [2.126, 2.133, 2.136]}, "charge_-2": {"direction": ["[1 1 0]", null, "[1 0 0]"], "change_in_formation_energy_meV": [83, 0, -364], "mean_distance_from_C_to_its_2_nearest_O_Å": [1.336, 1.336, 1.332], "mean_distance_from_Ca_to_its_4_nearest_O_Å": [2.134, 2.141, 2.144]}, "(0/-1)_above_the_valence_band_eV": [5.301, 5.261, 5.129], "(-1/-2)_above_the_valence_band_eV": [5.366, 5.392, 5.317]}}, "run_times": ["HSE06 relaxation and search for lower states of the perfect supercell, in the DFT code (190 atoms): 35 s on one H200.", "HSE06 relaxation and search for lower states, in the DFT code, 3 runs (190 atoms): 28 to 34 s each on one H100.", "HSE06 relaxations and searches for lower states under strain of the perfect supercell, in the DFT code (190 atoms): 43 s on one H100.", "HSE06 relaxations and searches for lower states under strain of the perfect supercell, in the DFT code, 4 runs (190 atoms): 38 to 74 s each on one H200.", "HSE06 relaxations and searches for lower states under strain, in the DFT code, 3 runs (190 atoms): 163 to 202 s each on one H100.", "DD-r²SCAN relaxation and search for lower states of the perfect supercell, in the DFT code (190 atoms): 36 s on one H200.", "DD-r²SCAN relaxation and search for lower states, in the DFT code, 3 runs (190 atoms): 34 to 44 s each on one H100.", "r²SCAN relaxation and search for lower states of the perfect supercell, in the DFT code (190 atoms): 118 s on 8 vCPUs (AMD EPYC).", "r²SCAN relaxation and search for lower states, in the DFT code, 3 runs (190 atoms): 148 to 239 s each on 8 vCPUs (AMD EPYC 9755)."]}